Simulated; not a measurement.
{"formula": "Ag2P7", "space_group": "C2/m", "property": "elastic stiffness", "method": {"name": "r²SCAN, from the stresses under strains of about 1% with the atoms relaxed, at 0 K", "program": "dft", "known_error": "In our tests of r²SCAN on semiconductors and insulators without moments, the bulk modulus was typically 6% from the measured one (167 crystals), and the shear modulus 4%, mostly too high (57)."}, "notes": ["The constants are the independent ones, in Voigt's notation, with x along a and y in the plane of a and b.", "The first three moduli are a polycrystal's, as Hill's means of Reuss's and Voigt's bounds, and they give the sound speeds and the Debye temperature. The hydrostatic bulk modulus is a single crystal's, in the limit of zero pressure. The minimum conductivity is Cahill's estimate of what vibrations alone would carry in the same solid fully disordered, at high temperature, and isn't the crystal's.", "An elastically stable crystal can still have unstable vibrations.", "The remaining notes are on the crystal's structure and ground state.", "The gap in r²SCAN is typically 20 to 30% too narrow, by our tests."], "structure": {"cell": {"a": 13.415, "b": 7.597, "c": 15.304, "beta": 109.7}, "sites": [["Ag", "4i", 0.0392, 0, 0.3548], ["Ag", "4i", 0.1548, 0, 0.9687], ["Ag", "4i", 0.2736, 0, 0.5677], ["Ag", "4i", 0.3909, 0, 0.205], ["P", "4i", 0.1169, 0, 0.794], ["P", "4i", 0.2334, 0, 0.3937], ["P", "4i", 0.3549, 0, 0.0365], ["P", "4i", 0.4717, 0, 0.6362], ["P", "8j", 0.0181, 0.2668, 0.5759], ["P", "8j", 0.089, 0.2776, 0.0223], ["P", "8j", 0.1215, 0.3503, 0.1707], ["P", "8j", 0.1937, 0.2521, 0.6256], ["P", "8j", 0.2094, 0.2253, 0.777]], "relaxed_in": "r²SCAN", "starting_structure": "a guess, made by putting other elements into another crystal's structure, and relaxing or resizing it with learned potentials"}, "values": {"bulk_modulus_GPa": 60.0, "shear_modulus_GPa": 35.8, "young_modulus_GPa": 89.7, "poisson_ratio": 0.25, "elastically_stable": true, "elastic_constants_GPa": {"C11": 107, "C12": 36.7, "C13": 37.1, "C22": 110, "C23": 25.1, "C33": 134, "C44": 28.9, "C55": 38.0, "C66": 35.5, "C15": 15.4, "C25": -5.6, "C35": 16.2, "C46": -4.0}, "density_g_per_cm3": 3.91, "hydrostatic_bulk_modulus_GPa": 58.9, "bulk_modulus_bounds_GPa": [58.9, 61.1], "shear_modulus_bounds_GPa": [34.4, 37.3], "universal_anisotropy_index": 0.47, "bulk_over_shear_modulus": 1.67, "young_moduli_along_x_y_z_GPa": [83.5, 92.5, 115], "linear_compressibilities_along_x_y_z_per_TPa": [6.17, 5.63, 5.17], "longitudinal_sound_speed_km_per_s": 5.25, "transverse_sound_speed_km_per_s": 3.03, "mean_sound_speed_km_per_s": 3.36, "debye_temperature_K": 366, "minimum_lattice_thermal_conductivity_W_per_m_K": 0.84}, "ground_state": {"method": "r²SCAN", "program": "dft", "energy_above_hull_meV_per_atom": 4, "magnetic_order": "none"}, "run_times": {"this_property": ["r²SCAN relaxation in a fixed cell for the elastic constants, 9 runs (36 atoms, 30 k-points): from 22 s (4 steps) to 74 s (6 steps) on 16 vCPUs, summing to 6.3 min."]}}